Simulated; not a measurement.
{"formula": "BaSrCu3CmO7", "space_group": "Pmm2", "property": "plasma frequency and Fermi velocity", "method": {"name": "r²SCAN+U (U = 3 eV on Cu)", "program": "The DFT code and BoltzTraP2 26.3.1", "known_error": "In our tests on 28 metals, its plasma frequencies missed the measured ones by 13% in the median and were mostly too high, most of all in the magnets Fe and FeSn, at 1.7 and 2.6 times the measured."}, "notes": ["BoltzTraP2 interpolated the bands from 1305 irreducible k-points. The sums over the Fermi surface are at 300 K, without spin–orbit coupling, averaged over magnetic domains. The plasma frequency is Drude's, unscreened. All electrons are taken to have one mean free path λ, which isn't calculated. Correlations that make electrons heavier are left out.", "In reality an actinide's 5f bands are much changed by spin–orbit coupling and by correlation, which are left out, so these figures are only a rough guide wherever those bands reach the Fermi level.", "These figures depend on the U, and this method can leave a real Mott insulator metallic.", "These are the figures of the magnetic order that is given, and can change much with that order.", "The remaining notes are on the crystal's structure and ground state.", "Nearly all the compounds of Cm from which the hull is built are copies of like elements' compounds, so a missing competing phase is likelier than usual.", "r²SCAN+U can choose the wrong magnetic order, or give one to a crystal that really has none."], "caution": "Some of these results are doubtful; see the notes after them.", "values": {"plasma_frequency_eV": 1.84, "rms_fermi_velocity_1e5_m_per_s": 2.92, "resistivity_times_mean_free_path_1e-16_ohm_m2": 50.8, "lowest_plasma_frequency_eV": 0.23, "highest_plasma_frequency_eV": 3.04, "resistivity_times_mean_free_path_along_best_axis_1e-16_ohm_m2": 21.1, "resistivity_times_mean_free_path_along_worst_axis_1e-16_ohm_m2": null}, "structure": {"cell": {"a": 3.795, "b": 3.903, "c": 11.594}, "sites": [["Ba", "1a", 0, 0, 0], ["Sr", "1a", 0, 0, 0.3567], ["Cu", "1d", 0.5, 0.5, 0.1811], ["Cu", "1d", 0.5, 0.5, 0.522], ["Cu", "1d", 0.5, 0.5, 0.8265], ["Cm", "1a", 0, 0, 0.6736], ["O", "1b", 0, 0.5, 0.5479], ["O", "1b", 0, 0.5, 0.7994], ["O", "1c", 0.5, 0, 0.188], ["O", "1c", 0.5, 0, 0.5447], ["O", "1c", 0.5, 0, 0.8008], ["O", "1d", 0.5, 0.5, 0.0211], ["O", "1d", 0.5, 0.5, 0.3395]], "relaxed_in": "r²SCAN+U (U = 3 eV on Cu)", "starting_structure": "a guess, made by putting other elements into another crystal's structure, with its cell estimated from like compounds, by learned potentials and a fit to DFT's volumes"}, "ground_state": {"method": "r²SCAN+U", "program": "dft", "energy_above_hull_meV_per_atom": 37, "magnetic_order": "antiferromagnetic"}, "notes_on_the_results": {"notes": ["The plasma frequency is 3.04 eV along b, 0.94 along a and 0.23 along c, with a root mean square of 1.84. On their own k-mesh, these sums have 0.20 states per eV and atom at the Fermi level.", "The resistivity times λ is 21.1 × 10⁻¹⁶ Ω m² along b, 87.6 along a and 3700 along c, with a harmonic mean of 50.8. A product of over 999 isn't given as a value, since it is only rough, and the k-mesh's noise can make it far too low.", "The remaining notes are on the crystal's structure and ground state.", "Two compounds that might be among its lowest competing phases, Ba₈Sr₂Cu₁₅Cm₅O₃₅ (structure by analogy, space group Pmm2, with 65 atoms in its primitive cell) and Ba₅Sr₂Cu₅Cm₈O₂₅ (structure by analogy, space group Pbam, with 90 atoms in its primitive cell), went uncalculated, so the energy above the hull may be too low.", "The crystal comes out as a metal with its U, which suits insulators: a U favours moments, and an order of charges or orbitals that would open a gap can be missed."]}, "run_times": {"this_property": ["r²SCAN+U single point with band energies, 11 runs (26 atoms, 270 k-points, spin-polarised): from 4.7 min (bands at 76 k-points) to 19 min (bands at 252 k-points) on 16 vCPUs (Intel Xeon), summing to 2.1 h.", "BoltzTraP2, band interpolation and Boltzmann transport, 4 runs (26 atoms, 12 bands): from 3 s (76 irreducible k-points) to 9 s (1,305 irreducible k-points) on 4 vCPUs (Intel Xeon), summing to 19 s.", "Together these used 34 vCPU-hours."]}}